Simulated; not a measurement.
{"formula": "Zr2Ru5Si2Sb", "space_group": "P4/mbm", "property": "magnetic ground state among collinear orders", "method": {"name": "r²SCAN", "program": "dft", "known_error": "On metals with no moment on V to Ni or in an f shell in our tests, it told rightly whether a magnet has a net moment or is an antiferromagnet in 4 of 7, gave moments to 7 of 18 that have no magnetic order, and made weak magnets' moments several times too large. Its competing phases and elements may have used any of our builds. Put on one zero, their energies agreed within 0.13 meV per atom in nine of ten, but about one magnetic run in fifty ended in another state."}, "notes": ["The moments are spins alone, and a site's is that within a sphere whose radius is about 0.4 of its atom's shortest bond.", "A label such as Ru2 counts that element's sites, in the structure's order.", "The values leave out spin–orbit coupling."], "caution": "Some of these results are doubtful; see the notes after them.", "values": {"magnetic_order": "ferromagnetic", "kind_of_order_is_decided_in_this_method": false, "net_moment_μB_per_formula_unit": 0.29, "magnetisation_T": 0.022, "site_moments_μB": {"Ru2": 0.08}, "spin_polarisation_at_fermi_level_percent": -5, "list_of_orders": [{"order": "parallel spins", "energy_meV_per_magnetic_atom": 0}, {"order": "no moments", "energy_meV_per_magnetic_atom": 1.1}]}, "structure": {"cell": {"a": 9.655, "c": 3.353}, "sites": [["Zr", "4g", 0.1741, 0.6741, 0], ["Ru", "2c", 0, 0.5, 0.5], ["Ru", "8j", 0.0712, 0.2119, 0.5], ["Si", "4g", 0.3769, 0.8769, 0], ["Sb", "2a", 0, 0, 0]], "relaxed_in": "r²SCAN", "starting_structure": "a guess, made by putting other elements into another crystal's structure, and relaxing or resizing it with learned potentials"}, "ground_state": {"method": "r²SCAN", "program": "dft", "energy_above_hull_meV_per_atom": 16}, "notes_on_the_results": {"notes": ["By their coarse meshes of k-points, the list's energies can be several meV off.", "The polarisation is averaged over about 0.1 eV, and is negative since it favours the minority spin.", "The magnetic order is undecided, since the lowest states are too close to rank with confidence. The values are for one of them. DFT often gives a metal weak moments that the real one lacks, so this one's may not be real.", "This is the lowest state found from eight collinear starts. The list's distances and energies, per magnetic atom, are from rougher runs with fewer k-points, on the structure relaxed from parallel spins. With the two compared states relaxed and with the full k-points, the best other state lies 0.6 meV per magnetic atom higher. The atoms that count as magnetic here are 4/5 of the Ru."]}}